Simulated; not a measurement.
{"property": "ideal tensile strength", "host": "CdS", "host_structure": "wurtzite", "load": "tension along [1 0 -1 0]", "series": ["Ideal strengths of wurtzite CdS", "The ideal strength of wurtzite crystals in tension along [1 0 -1 0]"], "definition": "The crystal is stretched along [1 0 -1 0], which is z, with its atoms and the other five stresses relaxed. The x axis is along [-1 2 -1 0]. The ideal strength is the first peak of the true stress against the engineering strain, along a path that keeps the cell's periodicity and the symmetry that the load leaves. It is an upper bound for a crystal with no defects, and real ones usually fail far below it.", "method": "r²SCAN, PBEsol and RPBE each relaxed the crystal and followed its own path, in VASP 6.6.1 (a patched build), in a cell of 4 atoms with 1,152 k-points and Gaussian smearing of 0.1 eV. All values are from plane waves to 600 eV and the PAW datasets Cd_GW and S_h. Stresses were corrected for the basis's Pulay stress. An optimiser of ours relaxed whatever the load's symmetry leaves free, until what was left should change the stress by about 1% or 0.02 GPa, though a point, even the peak, can be some 6% high where the crystal is about to give way. The highest point was then nudged, within that symmetry, and relaxed again more tightly. A fall of under 2% or 0.03 GPa isn't counted as a peak. The peak is the highest calculated point, so its strain can be off by half a step, and its stress can be about 2% low. HSE06 is a single point at r²SCAN's peak, on 81 k-points. Its stress is the slope of its energy along that path, with r²SCAN's change to the finer mesh added, so it only estimates its own peak. The runs had no spin. r²SCAN's path was tested near its highest stress, and further back if it was unstable there. The test took the phonons by finite displacements (Phonopy), at the 8 wavevectors of a supercell of 32 atoms with 24 k-points, and long waves in every direction from the elastic constants under that stress. It misses instabilities at other wavevectors, and any that has healed by that strain. Wavevectors are in the conventional cell's reciprocal vectors. Gaps are those on the k-mesh. There is no spin–orbit coupling, zero-point motion or temperature.", "known_errors": "On the cases calculated so far, the main method missed its check against published measurements, most of them taken from abstracts or at second hand: the limit in tension should be at least the strength of the best whiskers, nanowires and sheets, and was 2.4 times that at the median of 31 axes. But it was over 10% below in 5, mostly fcc metals along [1 1 0], whose measurements are themselves doubtful. Over all, the order was right in 84% of the pairs whose measurements differ by over 30%. In a sample of cases, a finer k-mesh with less smearing moved most peaks by under 1%, but several metals' by up to 7%. Where a curve pauses, the mesh can also decide whether that pause counts as the first peak, and so change the value severalfold. Single points in a second code, our DFT code, on the same structures gave most peak stresses within 2%, and all over 1 GPa within 6%. Where PBEsol's peak was estimated in the same way as HSE06's, as a test, it missed that functional's own by 1% at the median, but by over 10% in a few cases.", "peak_stress_GPa": {"r2SCAN": 9.42, "PBEsol": 9.63, "RPBE": 6.41, "HSE06": 10.5}, "agreement": "The methods span 4.09 GPa, or 45% of their mean size.", "strain_at_the_peak_percent": {"r2SCAN": 20.3, "PBEsol": 20.6, "RPBE": 15.7}, "how_the_path_ends": {"r2SCAN": "The stress falls steeply or the crystal gives way between the peak and a strain of 20.6%.", "PBEsol": "The stress falls steeply or the crystal gives way between the peak and a strain of 20.9%.", "RPBE": "The stress passes through a smooth peak."}, "earlier_instability": "In r²SCAN no tested phonon or long wave is clearly unstable at a strain of 19.4%, where the stress is 99% of its highest.", "peak_stress_over_modulus_under_this_load_r2SCAN": 0.195, "unstrained_crystal": {"space_group": "P6_3mc (186)", "conventional_cell_to_which_the_indices_refer": {"r2SCAN": {"a_ang": 4.162, "c_ang": 6.763, "gamma": 120.0}, "PBEsol": {"a_ang": 4.124, "c_ang": 6.712, "gamma": 120.0}, "RPBE": {"a_ang": 4.254, "c_ang": 6.921, "gamma": 120.0}}, "modulus_under_this_load_from_the_elastic_constants_r2SCAN_GPa": 48, "the_same_from_a_parabola_through_the_path's_first_three_points_r2SCAN_GPa": 49, "structure_r2SCAN": {"cell_ang": [[-2.081, 0.0, 3.604], [4.162, 0.0, 0.0], [0.0, 6.763, 0.0]], "atoms_ang": ["Cd 2.081 0.000 1.201", "Cd 0.000 3.382 2.403", "S 2.081 2.549 1.201", "S 0.000 5.931 2.403"]}}, "path_r2SCAN": {"columns": ["strain_percent", "stress_GPa", "energy_meV_per_atom", "volume_change_percent", "strain_along_x_percent", "strain_along_y_percent", "the_Cd–S_bond_that_stretches_most_ang", "gap_eV"], "rows": ["0.0 | 0.0 | 0.0 | 0.0 | 0.0 | 0.0 | 2.543 | 1.62", "1.0 | 0.49 | 0.4 | 0.3 | -0.5 | -0.2 | 2.547 | 1.6", "2.5 | 1.27 | 2.5 | 0.6 | -1.2 | -0.7 | 2.555 | 1.56", "5.0 | 2.6 | 9.9 | 1.2 | -2.2 | -1.4 | 2.569 | 1.48", "7.5 | 3.98 | 22.4 | 1.7 | -3.1 | -2.3 | 2.588 | 1.39", "10.0 | 5.35 | 39.8 | 2.2 | -3.9 | -3.4 | 2.611 | 1.29", "12.5 | 6.69 | 61.8 | 2.6 | -4.5 | -4.4 | 2.639 | 1.18", "15.0 | 7.89 | 88.0 | 3.1 | -5.0 | -5.6 | 2.673 | 1.08", "17.5 | 8.86 | 117.5 | 3.4 | -5.3 | -7.1 | 2.714 | 0.99", "19.4 | 9.3 | 141.5 | 3.4 | -5.2 | -8.7 | 2.752 | 0.95", "20.0 | 9.41 | 149.0 | 3.1 | -5.1 | -9.4 | 2.754 | 0.93", "20.3 | 9.42 | 152.9 | 3.0 | -5.1 | -9.8 | 2.759 | 0.93"]}, "tests_of_stability_r2SCAN": {"columns": ["strain_percent", "lowest_phonon", "stiffness_of_the_softest_long_wave_GPa"], "rows": ["19.4 | 1.04 THz at q = (0, 0, 0.5) | 3.3"]}, "path_PBEsol_strain_percent_and_stress_GPa": "0.0 0.01; 1.0 0.5; 2.5 1.29; 5.0 2.67; 7.5 4.05; 10.0 5.46; 12.5 6.8; 15.0 8.02; 17.5 9.02; 20.0 9.6; 20.6 9.63", "path_RPBE_strain_percent_and_stress_GPa": "0.0 0.0; 1.0 0.49; 2.5 1.22; 5.0 2.47; 7.5 3.68; 10.0 4.81; 12.5 5.8; 15.0 6.39; 15.7 6.41; 16.2 6.36; 16.9 6.22; 17.5 5.48", "at_the_highest_stress_r2SCAN": {"space_group": "Cmc2_1 (36)", "stresses_xx_yy_zz_yz_xz_xy_GPa_tension_positive": [0.0, 0.0, 9.42, 0.0, 0.0, 0.0], "bonds_in_the_cell_with_their_lengths_unstrained_and_here_ang": ["2 Cd–S: 2.54 to 2.76", "4 Cd–S: 2.54 to 2.60", "2 Cd–S: 2.55 to 2.56"], "structure": {"cell_ang": [[-1.976, 0.0, 4.336], [3.952, 0.0, 0.0], [0.0, 6.098, 0.0]], "atoms_ang": ["Cd 1.976 -0.126 1.462", "Cd 0.000 2.923 2.875", "S 1.976 2.425 1.252", "S 0.000 5.474 3.084"]}}, "gaps_there_on_HSE06's_mesh_eV": {"HSE06": 1.44, "r2SCAN": 0.93}, "run_times": ["r²SCAN relaxation of the crystal, in VASP (4 atoms): 217 s on 16 vCPUs (AMD EPYC).", "r²SCAN relaxations along the path, in VASP, 3 runs (4 atoms): 834 to 1,524 s each on 16 vCPUs (AMD EPYC).", "HSE06 single point at the peak, in VASP (4 atoms): 444 s on 32 vCPUs (AMD EPYC).", "r²SCAN single point at the peak, in VASP (4 atoms): 28 s on 16 vCPUs (AMD EPYC).", "r²SCAN phonons and stiffness of the unstrained crystal, in VASP (32 atoms): 2,111 s on 32 vCPUs (AMD EPYC).", "r²SCAN phonons and stiffness of the strained crystal, in VASP (32 atoms): 2,396 s on 32 vCPUs (AMD EPYC).", "PBEsol relaxation of the crystal, in VASP (4 atoms): 63 s on 16 vCPUs (AMD EPYC).", "PBEsol relaxations along the path, in VASP, 2 runs (4 atoms): 106 to 1,377 s each on 16 vCPUs (AMD EPYC).", "RPBE relaxation of the crystal, in VASP (4 atoms): 81 s on 16 vCPUs (AMD EPYC).", "RPBE relaxations along the path, in VASP (4 atoms): 679 s on 16 vCPUs (AMD EPYC)."]}